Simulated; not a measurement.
{"material": "amorphous Si₆₉Al₃₁ oxynitride with 37% N", "family": "silicate, aluminate and oxynitride glasses", "design": {"Al": 31, "Mg": 0, "Sr": 0, "La": 0, "Y": 0, "Sc": 0, "Ta": 0, "Ti": 0, "nitrogen": 37}, "nominal_atomic_percent": {"Si": 26.98, "Al": 12.12, "O": 38.36, "N": 22.53}, "method": "One small cell of this glass, which a learned potential quenched from the melt. r²SCAN in the DFT code relaxed the atoms without spin, in a cell whose volume the potential had set, and HSE06 was run on the result. A gap lies between a cell's highest filled and lowest empty levels at Γ, so tail and defect states count. The formation energy is from the elements' crystals and O₂ and N₂ molecules, with no correction. The quench is many orders of magnitude faster than any real melt's, and the glass has no hydrogen or pores, so a deposited film may be denser or lighter. This composition may crystallise, unmix or lose nitrogen when it is really melted.", "check_against_measurements": "None of these values has been checked against measurements.", "atoms_in_the_cell": {"Al": 9, "N": 17, "O": 30, "Si": 21}, "shows_crystalline_order": false, "formation_energy_ev_per_atom": -2.178, "r2scan_gap_ev": 3.586, "hse06_gap_ev": 4.521, "relaxation": {"converged": true, "steps": 6, "energy_change_ev": -0.108, "largest_force_left_ev_per_angstrom": 0.046}, "structure_from_the_learned_potential": {"cubic_cell_side_angstrom": 9.802, "positions_angstrom": {"Al": [[0.691, 5.96, 6.13], [5.87, 8.49, 9.027], [0.018, 7.994, 1.589], [2.433, 9.565, 3.305], [7.395, 1.237, 6.062], [6.129, 3.609, 6.349], [3.562, 7.63, 1.477], [9.243, 2.686, 1.669], [8.512, 3.766, 4.558]], "N": [[1.066, 6.005, 7.96], [3.635, 1.091, 3.96], [5.23, 4.795, 7.425], [6.371, 7.513, 7.482], [5.473, 3.944, 0.478], [9.788, 6.994, 3.149], [5.51, 1.938, 5.554], [5.298, 7.844, 0.844], [9.14, 7.268, 5.858], [5.616, 3.189, 2.805], [1.863, 8.961, 1.514], [0.968, 9.402, 4.438], [7.644, 1.849, 1.181], [3.619, 7.081, 7.711], [8.032, 8.49, 1.356], [2.905, 4.247, 8.893], [2.399, 1.523, 9.558]], "O": [[7.972, 9.562, 6.694], [6.736, 5.817, 1.924], [6.962, 0.04, 9.127], [9.061, 4.203, 2.859], [0.227, 1.597, 2.765], [8.585, 4.796, 8.49], [7.683, 2.742, 7.138], [0.603, 3.431, 0.62], [6.318, 7.764, 3.393], [4.306, 9.517, 8.728], [8.402, 9.322, 3.968], [1.759, 8.96, 8.556], [9.744, 6.176, 0.789], [9.549, 4.328, 5.968], [6.977, 4.289, 5.025], [9.644, 0.394, 0.145], [2.077, 5.816, 5.022], [4.867, 6.575, 5.319], [8.66, 1.915, 4.877], [8.747, 7.514, 8.503], [5.314, 9.114, 5.225], [4.153, 5.587, 2.725], [3.559, 3.748, 4.417], [3.653, 8.108, 3.327], [4.936, 1.266, 0.926], [1.716, 4.911, 2.648], [4.714, 2.328, 8.336], [3.254, 9.772, 6.496], [0.571, 2.847, 7.946], [2.694, 6.587, 0.397]], "Si": [[7.995, 0.225, 0.531], [5.467, 4.779, 2.019], [0.229, 5.516, 2.399], [4.61, 3.942, 8.779], [3.145, 8.738, 7.755], [1.46, 0.087, 0.094], [4.584, 2.531, 4.007], [2.873, 5.087, 3.803], [6.032, 2.443, 1.291], [4.078, 1.252, 9.363], [5.018, 7.827, 4.301], [5.118, 6.47, 6.967], [6.65, 7.511, 1.819], [9.064, 3.644, 7.438], [9.52, 8.12, 4.426], [4.351, 0.587, 5.432], [9.476, 6.126, 8.894], [2.59, 5.982, 8.71], [8.024, 7.968, 7.051], [9.534, 0.728, 4.013], [1.63, 3.07, 9.227]]}}, "structure_relaxed_by_dft": {"cubic_cell_side_angstrom": 9.802, "positions_angstrom": {"Al": [[0.706, 5.969, 6.144], [5.862, 8.469, 9.017], [0.009, 8.0, 1.628], [2.432, 9.581, 3.296], [7.425, 1.23, 6.034], [6.15, 3.62, 6.353], [3.551, 7.68, 1.452], [9.243, 2.68, 1.66], [8.502, 3.781, 4.554]], "N": [[1.05, 5.994, 7.983], [3.662, 1.088, 3.952], [5.252, 4.793, 7.424], [6.362, 7.516, 7.465], [5.445, 3.94, 0.486], [9.801, 6.994, 3.176], [5.532, 1.932, 5.561], [5.291, 7.843, 0.838], [9.15, 7.28, 5.89], [5.619, 3.179, 2.806], [1.847, 8.979, 1.497], [0.96, 9.389, 4.389], [7.642, 1.839, 1.182], [3.618, 7.072, 7.724], [8.04, 8.5, 1.368], [2.918, 4.268, 8.898], [2.394, 1.529, 9.556]], "O": [[7.98, 9.57, 6.72], [6.731, 5.816, 1.893], [6.937, 0.033, 9.133], [9.067, 4.192, 2.853], [0.23, 1.547, 2.717], [8.563, 4.804, 8.483], [7.71, 2.743, 7.115], [0.604, 3.424, 0.605], [6.303, 7.727, 3.382], [4.289, 9.517, 8.736], [8.383, 9.326, 4.04], [1.753, 8.95, 8.54], [9.751, 6.176, 0.809], [9.543, 4.347, 5.962], [6.971, 4.316, 5.025], [9.632, 0.39, 0.106], [2.092, 5.821, 5.029], [4.851, 6.572, 5.321], [8.654, 1.926, 4.826], [8.716, 7.505, 8.539], [5.334, 9.105, 5.215], [4.161, 5.563, 2.755], [3.57, 3.739, 4.455], [3.651, 8.12, 3.318], [4.931, 1.268, 0.931], [1.723, 4.9, 2.671], [4.711, 2.338, 8.343], [3.261, 9.755, 6.479], [0.592, 2.873, 7.935], [2.686, 6.604, 0.407]], "Si": [[7.99, 0.222, 0.516], [5.464, 4.776, 2.027], [0.243, 5.516, 2.416], [4.619, 3.948, 8.774], [3.147, 8.734, 7.749], [1.442, 0.093, 0.069], [4.604, 2.535, 4.02], [2.889, 5.072, 3.818], [6.03, 2.445, 1.281], [4.079, 1.251, 9.363], [5.014, 7.815, 4.29], [5.112, 6.466, 6.966], [6.641, 7.512, 1.81], [9.074, 3.656, 7.437], [9.513, 8.122, 4.454], [4.369, 0.569, 5.423], [9.46, 6.119, 8.918], [2.571, 5.993, 8.728], [8.024, 7.971, 7.068], [9.526, 0.713, 3.988], [1.65, 3.087, 9.214]]}}, "run_times": ["a learned potential's quench at 7 K/ps in LAMMPS, 4 melts to a run, 4 runs (399 to 404 atoms): 3,600 to 4,144 s each on 4 vCPUs (AMD EPYC).", "a learned potential's quench of 6 small cells in LAMMPS (79 atoms): 227 s on 4 vCPUs (AMD EPYC).", "r²SCAN relaxation, 6 runs (77 to 79 atoms): 15 to 54 s each on 16 vCPUs (AMD EPYC, Intel Xeon).", "r²SCAN single point, 6 runs (77 to 79 atoms): 5 to 14 s each on 16 vCPUs (AMD EPYC, Intel Xeon).", "HSE06 single point, 6 runs (77 to 79 atoms): 11 to 26 s each on 16 vCPUs (AMD EPYC, Intel Xeon)."]}